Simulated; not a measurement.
{"title": "Diffusion of Ga through TiB₂, as an interstitial", "series": ["Ga in conducting borides, oxides and phosphides, between the sites", "Guests in TiB₂, between the sites"], "method": "Plane-wave PAW DFT in our DFT code, in a neutral periodic cell of the ideal crystal, of fixed size, at 0 K, with no zero-point energy or spin–orbit coupling. The learned potential PET-OMat-S 1.0 proposed starting structures, and gives none of the values. r²SCAN relaxed them with quicker settings: a 2×2×2 k-mesh, a smearing of 0.2 eV, coarser grids, larger cores for a host's late metals, and plane waves that fade out around 390 eV. r²SCAN's energies are single points at those structures, on a 6×6×5 mesh (interpolated from a coarser one) with that cutoff at 390 eV and a search for lower electronic and magnetic states, and are extrapolated from a smearing of 0.1 eV to none. PBEsol, RPBE and optB86b-vdW gave single points on the coarse mesh, with spin only where r²SCAN has moments and with those structures stretched to each one's own lattice, and take r²SCAN's correction for the mesh.", "search": "The potential found 17 forms and tried 99 paths between them. r²SCAN then made 41 relaxations, screened the saddles that could matter by single points, and made 23 climbing-image elastic bands, from bent starts. No saddle's vibrations were calculated. The search lets the guest push out a host atom that stays near, but adds no other defect to the ideal crystal. This is diffusion through the perfect lattice, while in a real film grain boundaries are often much faster.", "definitions": "The migration barrier is the highest saddle of the lowest path found on which the guest can travel without end, over the defect's lowest form. The highest saddle over the guest's own element is the solution energy plus the barrier. The guest comes from orthorhombic (α) Ga. A relaxation volume is by how much the defect would swell the crystal at a fixed shape (which the bulk modulus also assumes), and directions are on the conventional cell's three axes.", "known_errors": "Interstitials' barriers in compounds haven't been checked against measurements. In tests, a final mesh 1.6 times as dense moved 9 barriers by 0.01 eV on average (0.4% of their size, and 0.03 eV at most), and 21 vacancies' formation energies by 0.03 eV on average (1.4% of their size, and 0.13 eV at most). Cells of twice the size moved 14 barriers by 0.09 eV on average (3.0% of their size, and 0.39 eV at most), and 12 vacancies' formation energies by 0.07 eV on average (2.3% of their size, and 0.29 eV at most). VASP in our DFT code's place moved 7 barriers by 0.01 eV on average (0.3% of their size, and 0.02 eV at most), and 4 vacancies' formation energies by 0.01 eV on average (0.3% of their size, and 0.02 eV at most). The search can miss a lower path or form. Of 53 routes that a test searched again, twice as hard and with other potentials, 4 ended with a saddle or a resting form over 0.1 eV lower, and 2 with one that much higher, by up to 23% of the barrier. ", "host": {"name": "TiB₂", "structure": "AlB₂ type", "space_group": "P6/mmm (191)", "r²SCAN lattice constants, Å": [3.025, 3.025, 3.222], "r²SCAN bulk modulus, GPa": 263, "supercell": "192 sites, at least 12.1 Å from their images", "formation energy, eV per atom": {"r²SCAN": -1.12, "PBEsol": -1.13, "RPBE": -1.04, "optB86b-vdW": -1.1}, "r²SCAN mean Bader charges, e": {"Ti": 1.54, "B": -0.77}, "r²SCAN chemical potentials, in eV from the pure elements'": {"Ti-rich": {"Ti": 0.0, "B": -1.68}, "B-rich": {"Ti": -3.36, "B": 0.0}}}, "values": {"migration barrier, eV": {"r²SCAN": 3.02, "PBEsol": 2.89, "RPBE": 2.85, "optB86b-vdW": 2.81}, "solution energy, eV": {"r²SCAN": 9.32, "PBEsol": 9.1, "RPBE": 9.13, "optB86b-vdW": 9.11}, "highest saddle over the guest's own element, eV": {"r²SCAN": 12.35, "PBEsol": 11.99, "RPBE": 11.98, "optB86b-vdW": 11.92}, "directions": "That barrier is for travel within the (0 0 1) plane or any equivalent.", "migration barrier in all three dimensions, eV": {"r²SCAN": 3.22, "PBEsol": 3.06, "RPBE": 3.05, "optB86b-vdW": 3.02}, "with the guest never resting on a host atom's site": {"lowest such form over the lowest of all, eV": {"r²SCAN": 2.56, "PBEsol": 2.55, "RPBE": 2.47, "optB86b-vdW": 2.43}, "migration barrier from that form, eV": {"r²SCAN": 0.47, "PBEsol": 0.34, "RPBE": 0.38, "optB86b-vdW": 0.37}}, "agreement": "r²SCAN, PBEsol, RPBE and optB86b-vdW put the migration barrier from 2.81 to 3.02 eV, a spread of 7% of r²SCAN's value."}, "rates": {"about": "Each is log₁₀ of a rate in s⁻¹, as ν exp(−E/kT) with that functional's energy. ν is 3.7 THz, the frequency in a sine-shaped well of the limiting hop's r²SCAN height, length and mass. That leaves out the entropy and the number of equivalent hops, which can add two or more decades, and an error of 0.1 eV is 0.75 decades at 400 °C.", "one interstitial's passages over the highest saddle": {"100 °C": {"r²SCAN": -28.3, "PBEsol": -26.4, "RPBE": -25.9, "optB86b-vdW": -25.4}, "400 °C": {"r²SCAN": -10.1, "PBEsol": -9.0, "RPBE": -8.8, "optB86b-vdW": -8.5}, "800 °C": {"r²SCAN": -1.6, "PBEsol": -1.0, "RPBE": -0.8, "optB86b-vdW": -0.6}}}, "the lowest form, in r²SCAN": {"form": "The guest is on a site of B, 0.02 Å from its centre. An atom of B (2.1 Å from the guest) lies off the sites, 1.69 Å from an atom of B.", "guest's nearest atoms' distances, Å": {"B": [1.94, 1.95, 1.95, 2.05], "Ti": [2.45, 2.46, 2.48, 2.48]}, "guest's Bader charge, e": -0.18, "guest's Bader volume, Å³": 11.2, "guest's moment, μB": 0.0, "relaxation volume, Å³": 20.2, "atoms around the guest (x y z from it, Å)": "B 1.68 0.97 -0.02; B -1.67 0.99 0.03; B 0.02 -1.95 0.03; B 1.04 0.60 -1.66; Ti -1.57 -0.90 -1.65; Ti -1.56 -0.90 1.67; Ti 1.58 -0.91 1.68; Ti 0.00 1.82 1.68; Ti 1.70 -1.19 -1.61; Ti -0.18 2.07 -1.61; B -3.06 0.01 0.02; B -1.52 -2.65 0.02; B 1.53 2.70 0.05; B 3.10 -0.03 0.05; B 1.55 -2.69 0.07; B -1.56 2.69 0.07; B 0.04 0.02 -3.13; B 0.01 0.00 3.23; B -3.02 -1.74 0.02"}, "the highest saddle, in r²SCAN": {"on a hop in which": "the guest moves 1.51 Å", "guest's nearest atoms' distances, Å": {"B": [1.94, 1.95, 2.37, 2.39, 2.42, 2.44, 2.44, 2.46], "Ti": [2.13, 2.14, 2.16]}, "guest's Bader charge, e": 0.06, "guest's Bader volume, Å³": 10.2, "guest's moment, μB": 0.0, "relaxation volume, Å³": 20.3, "atoms around the guest (x y z from it, Å)": "B 0.06 -0.02 1.94; B 0.06 -0.02 -1.95; Ti -1.82 -1.11 -0.02; Ti 0.08 2.14 -0.02; Ti 1.88 -1.06 -0.02; B -1.47 0.86 1.64; B -1.47 0.86 -1.67; B 0.05 -1.78 1.64; B 1.58 0.87 1.64; B 0.05 -1.78 -1.67; B 1.58 0.87 -1.67; B -3.00 -0.02 1.62; B -1.46 2.63 1.62; B -3.00 -0.02 -1.65; B -1.46 2.63 -1.65; Ti -2.97 1.73 -0.01; B -1.48 -2.65 1.63; B -1.48 -2.65 -1.66; B 1.57 2.63 1.63; B 1.57 -2.65 1.62; B 1.57 2.63 -1.66; B 1.57 -2.65 -1.65"}, "path": {"about": "Energies here are r²SCAN's with the quicker settings, over form A, which is the lowest with the final ones. These hops can be repeated without end, and each round advances the guest by 1.51 Å along [0 1 0] on average.", "forms": {"A": {"energy, eV": 0.0, "form": "The guest is on a site of B, 0.02 Å from its centre. An atom of B (2.1 Å from the guest) lies off the sites, 1.69 Å from an atom of B."}, "B": {"energy, eV": 2.58, "form": "The guest lies off the sites, 1.51 Å from the nearest."}}, "hops": [{"from": "B", "to": "B", "in which": "the guest moves 1.51 Å", "top, eV": 2.99}]}, "run_times": ["r²SCAN relaxation of the perfect supercell, in our DFT code (192 atoms): 76 s on 16 vCPUs (AMD EPYC).", "r²SCAN single points at the full cutoff, on the fine mesh with a search for lower electronic states, and on the coarse mesh, in our DFT code (192 atoms): 831 s on 16 vCPUs (Intel Xeon).", "single points in PBEsol, RPBE, optB86b-vdW, in our DFT code (192 atoms): 170 s on 8 vCPUs (AMD EPYC).", "relaxations of a reference crystal or molecule in each functional, in our DFT code, 8 runs (2 to 36 atoms): 6 to 217 s each on 8 vCPUs (AMD EPYC, Intel Xeon).", "a search for forms and paths with the learned potential PET-OMat-S 1.0, which only proposes structures (193 atoms): 3,100 s on 8 vCPUs (AMD EPYC).", "a stretch of the search for the lowest path, which is many r²SCAN relaxations and elastic bands, in our DFT code (193 atoms): 957 s on one H100.", "r²SCAN single points at the full cutoff, on the fine mesh with a search for lower electronic states, and on the coarse mesh, in our DFT code, 5 runs (193 atoms): 29 to 42 s each on one H100.", "single points in PBEsol, RPBE, optB86b-vdW, in our DFT code (193 atoms): 27 s on one H100."]}